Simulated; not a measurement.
{"series": "Adsorption of SiH2(NEt2)2 on the bare nonpolar faces of hexagonal semiconductors", "what_changes": "the compound", "about": "These values are gathered from the members' own records, and the series may have further members that aren't given here. A pair of members is compared in the methods that have both. The methods disagree on it if two put it in opposite orders, each by more than any stated margin, and it's otherwise too close to tell if one is within that margin. Signs are counted likewise. A percentage is null where the mean size is within the margin. Agreement between methods doesn't show that they're right.", "quantities": [{"quantity": "adsorption energy, in eV", "methods_and_checks": ["Plane-wave PAW DFT, with one adsorbate in a periodic slab's cell. A learned potential proposed the poses, r²SCAN+rVV10 relaxed the best, and the other functionals took its lowest structure, which they relaxed again on metals and left as it was elsewhere, so another form may be lower in them. Each value is for the lowest structure found in which the adsorbate stays whole, counted from the clean slab and the free adsorbate, and is negative for binding. A member that reacted in every start, or in effect in its lowest structure, is missing. Reactions weren't searched for and no barrier was calculated, so a member with no remark on a lower product may be only metastable too. Members can also differ in their cell, as each one's coverage shows, and unlike surfaces in their slab's thickness and in how fully they're ended."], "members": [{"member": "bare AlN(10-10)", "note": "0.6 per nm²; Si bonded to the surface's N at 1.75 Å, with 1 Si–N bond much stretched; its class is unchecked against measurements; its own record has a doubt", "r²SCAN+rVV10": -4.53, "rev-vdW-DF2": -4.11, "RPBE-D3": -4.18, "HSE06-D3": -4.94, "ωB97M-V": -4.74}, {"member": "bare GaN(10-10)", "note": "0.6 per nm²; Si bonded to the surface's N at 1.76 Å, with 2 Si–N bonds much stretched; its class is unchecked against measurements; its own record has a doubt", "r²SCAN+rVV10": -3.84, "rev-vdW-DF2": -3.37, "RPBE-D3": -3.36, "HSE06-D3": -4.07, "ωB97M-V": -4.04}, {"member": "bare wurtzite ZnO(10-10)", "note": "0.5 per nm²; Si bonded to the surface's O at 1.69 Å, with 1 Si–N bond much stretched; its class is unchecked against measurements; its own record has a doubt", "r²SCAN+rVV10": -3.05, "rev-vdW-DF2": -2.51, "RPBE-D3": -3.05, "HSE06-D3": -3.04, "ωB97M-V": -3.12}], "agreement": {"margin": 0.05, "all methods": {"on_each_member's_sign": {"agree": 3, "disagree": 0}, "on_each_pair's_order": {"agree": 3, "disagree": 0}}, "rev-vdW-DF2 against r²SCAN+rVV10": {"on_each_member's_sign": {"agree": 3, "disagree": 0}, "on_each_pair's_order": {"agree": 3, "disagree": 0}, "mean_difference": 0.477, "mean_absolute_difference_as_percent_of_the_mean_size": 12.5, "mean_absolute_difference_in_changes_between_members_as_percent_of_their_mean_size": 8.1}, "RPBE-D3 against r²SCAN+rVV10": {"on_each_member's_sign": {"agree": 3, "disagree": 0}, "on_each_pair's_order": {"agree": 3, "disagree": 0}, "mean_difference": 0.277, "mean_absolute_difference_as_percent_of_the_mean_size": 7.3, "mean_absolute_difference_in_changes_between_members_as_percent_of_their_mean_size": 32.4}, "HSE06-D3 against r²SCAN+rVV10": {"on_each_member's_sign": {"agree": 3, "disagree": 0}, "on_each_pair's_order": {"agree": 3, "disagree": 0}, "mean_difference": -0.21, "mean_absolute_difference_as_percent_of_the_mean_size": 5.7, "mean_absolute_difference_in_changes_between_members_as_percent_of_their_mean_size": 28.4}, "ωB97M-V against r²SCAN+rVV10": {"on_each_member's_sign": {"agree": 3, "disagree": 0}, "on_each_pair's_order": {"agree": 3, "disagree": 0}, "mean_difference": -0.16, "mean_absolute_difference_as_percent_of_the_mean_size": 4.2, "mean_absolute_difference_in_changes_between_members_as_percent_of_their_mean_size": 9.5}}}]}